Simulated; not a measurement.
{"material": "amorphous Al₆₄Si₃₆ oxide", "family": "silicate, aluminate and oxynitride glasses", "design": {"Al": 64, "Mg": 0, "Sr": 0, "La": 0, "Y": 0, "Sc": 0, "Ta": 0, "Ti": 0, "nitrogen": 0}, "nominal_atomic_percent": {"Al": 23.88, "Si": 13.43, "O": 62.69}, "method": "One small cell of this glass, which a learned potential quenched from the melt. r²SCAN in the DFT code relaxed the atoms without spin, in a cell whose volume the potential had set, and HSE06 was run on the result. A gap lies between a cell's highest filled and lowest empty levels at Γ, so tail and defect states count. The formation energy is from the elements' crystals and O₂ and N₂ molecules, with no correction. The quench is many orders of magnitude faster than any real melt's, and the glass has no hydrogen or pores, so a deposited film may be denser or lighter. This composition may crystallise or unmix when it is really melted.", "check_against_measurements": "None of these values has been checked against measurements.", "atoms_in_the_cell": {"Al": 20, "O": 52, "Si": 11}, "shows_crystalline_order": false, "formation_energy_ev_per_atom": -3.026, "r2scan_gap_ev": 4.737, "hse06_gap_ev": 5.83, "relaxation": {"converged": true, "steps": 5, "energy_change_ev": -0.065, "largest_force_left_ev_per_angstrom": 0.062}, "structure_from_the_learned_potential": {"cubic_cell_side_angstrom": 10.208, "positions_angstrom": {"Al": [[4.206, 3.262, 3.191], [4.165, 4.314, 6.244], [5.503, 7.79, 8.299], [8.29, 6.664, 9.376], [2.059, 4.985, 8.181], [6.301, 5.55, 4.218], [4.718, 0.058, 9.547], [3.052, 9.881, 6.798], [6.98, 9.964, 3.98], [9.461, 6.304, 4.811], [2.213, 6.858, 5.575], [7.893, 1.607, 1.935], [8.119, 7.349, 2.297], [4.881, 0.921, 2.29], [6.943, 9.23, 0.69], [7.095, 5.727, 6.803], [4.173, 2.934, 10.002], [2.679, 8.089, 9.056], [4.069, 5.707, 0.157], [6.454, 4.484, 1.737]], "O": [[7.91, 7.695, 0.549], [4.76, 6.702, 4.111], [0.789, 4.006, 7.591], [5.74, 4.973, 5.892], [2.202, 6.766, 3.876], [3.888, 9.206, 8.329], [4.499, 0.774, 6.809], [10.034, 4.714, 5.181], [5.412, 1.711, 9.178], [0.224, 3.409, 1.468], [3.095, 1.229, 9.789], [3.796, 1.373, 3.586], [3.741, 6.759, 1.524], [6.531, 1.168, 2.93], [7.441, 8.991, 2.552], [3.01, 4.41, 9.612], [4.411, 3.335, 7.657], [6.182, 9.107, 9.26], [9.35, 1.461, 2.794], [1.506, 6.666, 8.582], [9.48, 7.032, 3.27], [8.965, 5.274, 0.031], [5.377, 4.549, 0.36], [2.92, 5.546, 6.609], [7.685, 6.304, 5.183], [6.977, 5.988, 2.536], [7.788, 3.338, 1.41], [8.468, 4.776, 7.301], [2.169, 9.061, 0.201], [5.627, 7.666, 6.519], [6.807, 6.496, 8.391], [5.813, 4.012, 3.349], [2.178, 0.777, 5.737], [9.254, 2.438, 6.267], [6.72, 2.174, 6.847], [0.49, 7.146, 6.061], [8.493, 0.592, 7.956], [3.296, 4.66, 2.823], [7.88, 0.296, 5.351], [1.556, 8.901, 7.647], [4.116, 6.923, 9.102], [5.422, 9.275, 4.354], [4.488, 2.483, 1.528], [3.298, 8.33, 5.728], [1.414, 2.439, 3.771], [3.54, 3.21, 5.028], [9.291, 7.66, 8.333], [5.207, 9.956, 1.068], [8.026, 0.564, 0.431], [9.058, 2.681, 9.513], [1.497, 1.035, 1.651], [0.357, 0.573, 9.58]], "Si": [[4.849, 8.058, 5.181], [0.493, 7.665, 7.653], [1.77, 0.416, 0.182], [8.102, 1.342, 6.542], [9.705, 3.979, 6.592], [9.162, 3.771, 0.495], [9.049, 1.06, 9.377], [3.409, 6.235, 2.992], [5.287, 1.954, 7.523], [0.562, 2.103, 2.447], [2.63, 1.844, 4.664]]}}, "structure_relaxed_by_dft": {"cubic_cell_side_angstrom": 10.208, "positions_angstrom": {"Al": [[4.205, 3.266, 3.188], [4.158, 4.318, 6.25], [5.497, 7.797, 8.29], [8.291, 6.648, 9.354], [2.04, 5.006, 8.203], [6.309, 5.551, 4.215], [4.719, 0.052, 9.545], [3.043, 9.892, 6.803], [6.999, 9.953, 3.985], [9.461, 6.284, 4.778], [2.207, 6.86, 5.56], [7.899, 1.604, 1.944], [8.145, 7.342, 2.282], [4.88, 0.916, 2.287], [6.941, 9.219, 0.691], [7.085, 5.73, 6.799], [4.182, 2.934, 9.98], [2.679, 8.1, 9.064], [4.069, 5.708, 0.165], [6.454, 4.484, 1.742]], "O": [[7.907, 7.683, 0.536], [4.743, 6.689, 4.122], [0.769, 4.031, 7.617], [5.735, 4.958, 5.881], [2.18, 6.756, 3.859], [3.896, 9.198, 8.313], [4.492, 0.783, 6.788], [10.032, 4.711, 5.199], [5.415, 1.701, 9.159], [0.227, 3.427, 1.476], [3.096, 1.222, 9.771], [3.789, 1.379, 3.583], [3.758, 6.77, 1.53], [6.534, 1.16, 2.94], [7.448, 8.976, 2.552], [3.007, 4.418, 9.622], [4.42, 3.33, 7.659], [6.177, 9.116, 9.255], [9.364, 1.448, 2.787], [1.504, 6.693, 8.598], [9.501, 7.02, 3.251], [8.964, 5.268, 0.027], [5.38, 4.554, 0.357], [2.909, 5.541, 6.614], [7.687, 6.299, 5.177], [6.984, 5.988, 2.533], [7.793, 3.333, 1.416], [8.46, 4.791, 7.311], [2.193, 9.075, 0.216], [5.623, 7.661, 6.514], [6.79, 6.496, 8.395], [5.813, 4.012, 3.353], [2.149, 0.786, 5.747], [9.262, 2.441, 6.285], [6.726, 2.17, 6.83], [0.502, 7.145, 6.073], [8.484, 0.59, 7.968], [3.283, 4.651, 2.799], [7.899, 0.273, 5.364], [1.552, 8.925, 7.667], [4.111, 6.93, 9.115], [5.435, 9.263, 4.355], [4.497, 2.481, 1.518], [3.288, 8.341, 5.71], [1.407, 2.453, 3.786], [3.536, 3.208, 5.032], [9.283, 7.651, 8.303], [5.199, 9.949, 1.065], [8.021, 0.558, 0.438], [9.075, 2.674, 9.527], [1.524, 1.074, 1.646], [0.359, 0.558, 9.595]], "Si": [[4.834, 8.052, 5.176], [0.497, 7.678, 7.648], [1.777, 0.421, 0.189], [8.113, 1.341, 6.547], [9.693, 3.988, 6.612], [9.168, 3.773, 0.504], [9.052, 1.059, 9.39], [3.395, 6.224, 2.987], [5.288, 1.948, 7.508], [0.568, 2.118, 2.449], [2.623, 1.84, 4.675]]}}, "run_times": ["a learned potential's quench at 7 K/ps in LAMMPS, 4 melts to a run, 4 runs (402 atoms): 3,605 to 5,080 s each on 4 vCPUs (AMD EPYC).", "a learned potential's quench of 6 small cells in LAMMPS (83 atoms): 325 s on 4 vCPUs (AMD EPYC).", "r²SCAN relaxation, 6 runs (78 to 83 atoms): 15 to 25 s each on 16 vCPUs (AMD EPYC).", "r²SCAN single point, 6 runs (78 to 83 atoms): 5 to 13 s each on 16 vCPUs (AMD EPYC, Intel Xeon).", "HSE06 single point, 6 runs (78 to 83 atoms): 17 to 30 s each on 16 vCPUs (AMD EPYC, Intel Xeon)."]}